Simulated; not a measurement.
{"reaction": "AlH(CH3)2 + HCOOH → Al(HCOO)(CH3)2 + H2", "what": "Protolysis in the gas: the HCOO of HCOOH takes the place of H on Al, and that leaves with its H.", "abbreviations": {"HCOO": "formate"}, "about": "One reaction of two uncharged molecules in the gas. The first is a precursor for atomic layer or chemical vapour deposition, a fragment of one or the product of its earlier exchanges, and the other a co-reactant, etchant, by-product or radical that it may meet. Such reactions run where doses overlap, and are only analogues of those on a surface. The reaction was listed by rule, so the same pair may react faster in another way, and its molecules may never have been made. Each is taken as a monomer, though some, such as BH3 and many of Al's, dimerise. Formulas show which atoms are joined, and no multiple bonds.", "method": {"program": "PySCF 2.15.1, in Gaussian basis sets with density fitting. Elements beyond Kr have scalar-relativistic core potentials, and lighter ones no relativity.", "search": "The learned potential OrbMol-v2 searched each molecule's shapes, conformers and spins. It sought the path from random guesses with the bonds half made, and by drawing the free molecules together, and followed each saddle down on both sides. Isomers of one complex are taken to interconvert freely.", "structures": "The lowest few forms of each molecule and the lowest path's saddles were relaxed in ωB97X-D3(BJ), in def2-TZVP with def2-SVP on C and H. So were that path's intermediates, and the reactants' complex and the deepest one where the potential binds them by over 34 kJ/mol, in one whole spin. That functional also gave the harmonic vibrations (by finite differences), the dipoles, the Mayer bond orders and the Hirshfeld charges, whose free atoms are spherical, spin-restricted Hartree–Fock ones.", "energies": "Single points on those structures in def2-TZVPD, with no counterpoise correction. ωB97M-V is the main method, and each molecule has the spin that is lowest in it. Open shells are unrestricted, and so is a singlet saddle, pair's complex or molecule with a partly filled d shell, where ωB97X-D3(BJ) finds that lower. Those states were tested for stability only in that functional, from which the others start. The d⁰ molecules of Cr, Ru and Os were tested too, unless a doubt says otherwise, but are taken as open shells only where all four functionals prefer that by 8 kJ/mol or more, since exact exchange favours it. Other singlet molecules are restricted and untested. r²SCAN has no exact exchange, and usually puts barriers too low. Spin–orbit coupling is left out, but for the levels of free O, OH and halogen atoms, which are from separate first-order PBE0 runs in our DFT code.", "CCSD(T)": "On restricted Hartree–Fock orbitals with a frozen core, in def2-TZVPP, plus MP2's change on going to def2-QZVPP. It isn't extrapolated to a complete basis. Transition metals' outer s and p shells, and the d shells of Ga to Br and In to I, are correlated in these valence bases with no counterpoise correction, which overbinds their saddles and complexes (by up to 26 kJ/mol, or 39%, in a few tests in MP2).", "thermal_terms": "Ideal gases at 1 bar, of rigid rotors with unscaled harmonic vibrations, each in one conformer. The entropy of modes under about 100 cm⁻¹ is damped by Grimme's formula. All the methods share these terms.", "rates": "Transition-state theory from the free reactants over each saddle, with Eckart's tunnelling. That is in series with their meeting, as hard spheres 5 Å across, and with the products' parting, by detailed balance with such a meeting (or for a single product, with its falling apart at kT/h). They're forward rates, in the limit of high pressure, with any complex in a steady state. An error of 10 kJ/mol changes one eightfold at 300 °C. The shared entropies' error can be tenfold too, and isn't in the spread."}, "known_errors": ["Against measurements on small molecules, ωB97M-V missed three of our five marks. Its reaction enthalpies are off by 7 kJ/mol on average (8%) in 27 cases with no transition metal, which passed, and by 20 (24%) in 14 with one, which missed. Its 16 rates of abstraction are off threefold on average, which passed. Its 12 other rates are off twentyfold, and their changes between like cases by 106%, which missed. The worst are its only two of transition metals: Ti(NMe2)4 with NH3 is ten million times too slow, for no known reason, and Fe(CO)4 with H2, which changes spin, 20,000 times too fast. Its 20 activation energies are off by 7 kJ/mol (42%), which missed. In that order CCSD(T), which lacks that Ti case, is off by 6%, 16%, elevenfold, eightfold and 21%. Four more cases have no calculated rate. Nearly all the rates are of silanes and germanes, and none is of Mo, W, Ru, Rh or Ir, nor of an exchange between centres, a silylation, an addition to an oxo or a transfer of O.", "In 47 random cases with a rate, most of them small, a separate search from other random starts gave one over ten times higher in 1 (2%), by 300,000 times, and over ten times lower in 2.", "DFT refines only the potential's lowest saddle for a stage, unless that fails. "], "molecules": {"AlH(CH3)2": {"spin": "singlet", "reacting_bonds": ["Al–H 1.59 Å, order 0.94"], "charges_e": ["Al +0.55"], "dipole_D": 0.75, "symmetry_number": 2}, "HCOOH": {"spin": "singlet", "reacting_bonds": ["H–O 0.97 Å, order 0.95"], "dipole_D": 1.52, "symmetry_number": 1}, "Al(HCOO)(CH3)2": {"spin": "singlet", "reacting_bonds": ["Al–O 1.94 Å, order 0.58; summed over that group's 2 donor atoms, 1.17"], "charges_e": ["Al +0.56"], "dipole_D": 1.08, "symmetry_number": 2}, "H2": {"spin": "singlet", "reacting_bonds": ["H–H 0.76 Å, order 1.00"], "dipole_D": 0.0, "symmetry_number": 2}}, "reaction_enthalpy_at_298_K_kJ_mol": {"ωB97M-V": -200.1, "PW6B95-D3(BJ)": -201.9, "PBE0-D3(BJ)": -193.3, "r²SCAN-D4": -208.7, "CCSD(T)": -203.3, "range": "15.4 kJ/mol, 8% of their mean size", "signs": "agree"}, "of_which_zero_point_kJ_mol": -12.6, "reaction_entropy_at_298_K_J_mol_K": -65.5, "ωB97M-V_reaction_free_energy_at_1_bar_kJ_mol": {"100 °C": -175.9, "200 °C": -170.1, "300 °C": -164.6, "400 °C": -159.4}, "paths": [{"whole_spin": "singlet", "tries": 64, "path": "The lowest found. A lower one may exist.", "stages": [{"saddle_between": "the reactants' complex and the products' complex, by descents on the potential, whose saddle is like this one", "imaginary_mode_cm-1": "808i", "enthalpy_over_the_free_reactants_at_298_K_kJ_mol": {"ωB97M-V": -106.6, "PW6B95-D3(BJ)": -109.3, "PBE0-D3(BJ)": -117.3, "r²SCAN-D4": -129.4, "CCSD(T)": -105.8, "range": "23.6 kJ/mol, 21% of their mean size", "signs": "agree"}, "of_which_zero_point_kJ_mol": -0.5, "entropy_at_298_K_J_mol_K": -180.9, "parting": ["Al–H 1.73 Å, order 0.53", "H–O 1.20 Å, order 0.47"], "forming": ["Al–O 1.89 Å, order 0.61; summed over that group's 2 donor atoms, 0.64", "H–H 1.05 Å, order 0.41"], "other_bonds_between_the_two": ["Al–H 2.21 Å, order 0.15"], "charge_on_the_first_reactants_atoms_e": -0.02, "structure_Å": "Al 0.00 0.00 0.00; C 1.91 -0.23 0.34; H 2.13 -1.20 0.82; H 2.30 0.56 1.00; H 2.49 -0.19 -0.60; C -0.85 1.55 -0.82; H -0.64 2.47 -0.25; H -0.47 1.72 -1.85; H -1.94 1.44 -0.89; H -0.57 -1.42 -0.81; O -0.92 -0.36 1.62; C -1.64 -1.38 1.75; H -2.15 -1.54 2.72; O -1.83 -2.25 0.86; H -1.18 -1.87 -0.08"}], "lowest_complexes_found": [{"what": "the reactants' complex", "enthalpy_over_the_free_reactants_at_298_K_kJ_mol": {"ωB97M-V": -103.3, "PW6B95-D3(BJ)": -104.4, "PBE0-D3(BJ)": -110.1, "r²SCAN-D4": -117.4, "range": "14.1 kJ/mol, 13% of their mean size", "signs": "agree"}, "entropy_at_298_K_J_mol_K": -175.8, "parting": ["Al–H 1.67 Å, order 0.71", "H–O 1.04 Å, order 0.75"], "forming": ["Al–O 1.96 Å, order 0.50", "H–H 1.34 Å, order 0.23"], "charge_on_the_first_reactants_atoms_e": -0.15}]}], "rates": {"°C": [100, 200, 300, 400], "log10_rate_constant_cm3_per_molecule_and_s": {"ωB97M-V": [-9.4, -9.3, -9.3, -9.2], "PW6B95-D3(BJ)": [-9.4, -9.3, -9.3, -9.2], "PBE0-D3(BJ)": [-9.4, -9.3, -9.3, -9.2], "r²SCAN-D4": [-9.4, -9.3, -9.3, -9.2], "CCSD(T)": [-9.4, -9.3, -9.3, -9.2], "range": [0.0, 0.0, 0.0, 0.0]}, "ωB97M-V_log10_chance_per_collision": [0.0, 0.0, 0.0, 0.0], "ωB97M-V_limited_at_300_°C_by": "the reactants' meeting, so this is only a ceiling, and the need to line up can make the real rate far lower", "ωB97M-V_tunnelling_factor_at_the_highest_saddle": [1.0, 1.0, 1.0, 1.0]}, "doubts": ["Some of these results are doubtful; see the notes after them."], "notes_on_the_results": {"doubts": ["On the potential the singlet saddle's descent towards the products stops in a strained form, about 48 kJ/mol over them. The way between the two wasn't sought, so the barrier may be higher.", "Its highest saddle lies below the free reactants in electronic energy, where transition-state theory overstates the rate. No barrier was sought on the way into the complex before it."]}, "run_times": ["search over shapes, conformers and spins, with the learned potential OrbMol-v2, 4 runs (2 to 13 atoms): 12 to 41 s each on 4 vCPUs (AMD EPYC, Intel Xeon).", "ωB97X-D3(BJ) relaxations and vibrations, and single points in four functionals, in PySCF, 3 runs (2 to 10 atoms): 8 to 106 s each on 4 vCPUs (AMD EPYC).", "ωB97X-D3(BJ) relaxations and vibrations, and single points in four functionals, in PySCF (13 atoms): 246 s on 8 vCPUs (AMD EPYC).", "search for a reaction's path, with the learned potential OrbMol-v2 (15 atoms): 406 s on 16 vCPUs (AMD EPYC).", "ωB97X-D3(BJ) saddle search and vibrations, and single points in four functionals, in PySCF (15 atoms): 381 s on 8 vCPUs (AMD EPYC).", "ωB97X-D3(BJ) relaxation of a complex, its vibrations, and single points in four functionals, in PySCF (15 atoms): 382 s on 8 vCPUs (AMD EPYC).", "CCSD(T) in a triple-zeta basis, and MP2 in that and a quadruple-zeta one, in PySCF, 2 runs (13 to 15 atoms): 464 to 764 s each on 16 vCPUs (AMD EPYC, Intel Xeon).", "CCSD(T) in a triple-zeta basis, and MP2 in that and a quadruple-zeta one, in PySCF, 3 runs (2 to 10 atoms): 4 to 158 s each on 4 vCPUs (AMD EPYC)."]}